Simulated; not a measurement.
{"series": "Ordered monolayers: R–PO(OH)₂ → RPO₃* + H₂; bare TiN(100); 4.48 molecules per nm²", "what_changes": "the tail", "about": "These values are gathered from the members' own records, and the series may have further members that aren't given here. A pair of members is compared in the methods that have both. The methods disagree on it if two put it in opposite orders, each by more than any stated margin, and it's otherwise too close to tell if one is within that margin. Signs are counted likewise. A percentage is null where the mean size is within the margin. Agreement between methods doesn't show that they're right.", "quantities": [{"quantity": "the energy of the equation, per molecule, in eV", "methods_and_checks": ["Plane-wave PAW DFT in VASP 6.6.1, at 0 K with no vibrations. rev-vdW-DF2 relaxed the structures, and r²SCAN+rVV10, optB88-vdW and BEEF-vdW are single points on those. These calculations missed our marks against measured monolayers, as their changes of work function are off by 69 to 87%, mostly too negative, and their energies are unchecked. A second, harder search of 55 random layers found a packing over 0.1 eV lower for 3 of them, by up to 0.3 eV (16%). It moved their changes of work function, which depend strongly on the packing, by about 0.14 eV (12%) on average, and by up to 1.6 eV."], "members": [{"member": "R = butyl", "rev-vdW-DF2": -2.83, "r²SCAN+rVV10": -3.21, "optB88-vdW": -3.25, "BEEF-vdW": -2.42}, {"member": "R = phenyl", "rev-vdW-DF2": -2.93, "r²SCAN+rVV10": -3.36, "optB88-vdW": -3.37, "BEEF-vdW": -2.52}, {"member": "R = octyl", "rev-vdW-DF2": -3.15, "r²SCAN+rVV10": -3.55, "optB88-vdW": -3.72, "BEEF-vdW": -2.66}, {"member": "R = dodecyl", "rev-vdW-DF2": -3.44, "r²SCAN+rVV10": -3.83, "optB88-vdW": -4.14, "BEEF-vdW": -2.87}, {"member": "R = octadecyl", "note": "One of the face's Ti has moved by 0.8 Å under the layer, and the values include that change of the face.", "rev-vdW-DF2": -3.98, "r²SCAN+rVV10": -4.39, "optB88-vdW": -4.89, "BEEF-vdW": -3.43}], "agreement": {"margin": 0.1, "all methods": {"on_each_member's_sign": {"agree": 5, "disagree": 0}, "on_each_pair's_order": {"agree": 9, "disagree": 0, "too_close_to_tell": 1}}, "r²SCAN+rVV10 against rev-vdW-DF2": {"on_each_member's_sign": {"agree": 5, "disagree": 0}, "on_each_pair's_order": {"agree": 9, "disagree": 0, "too_close_to_tell": 1}, "mean_difference": -0.402, "mean_absolute_difference_as_percent_of_the_mean_size": 12.3, "mean_absolute_difference_in_changes_between_members_as_percent_of_their_mean_size": 4.3}, "optB88-vdW against rev-vdW-DF2": {"on_each_member's_sign": {"agree": 5, "disagree": 0}, "on_each_pair's_order": {"agree": 9, "disagree": 0, "too_close_to_tell": 1}, "mean_difference": -0.608, "mean_absolute_difference_as_percent_of_the_mean_size": 18.6, "mean_absolute_difference_in_changes_between_members_as_percent_of_their_mean_size": 44.1}, "BEEF-vdW against rev-vdW-DF2": {"on_each_member's_sign": {"agree": 5, "disagree": 0}, "on_each_pair's_order": {"agree": 9, "disagree": 0, "too_close_to_tell": 1}, "mean_difference": 0.486, "mean_absolute_difference_as_percent_of_the_mean_size": 14.9, "mean_absolute_difference_in_changes_between_members_as_percent_of_their_mean_size": 16.4}}}, {"quantity": "the change of work function, in eV", "methods_and_checks": ["Plane-wave PAW DFT in VASP 6.6.1, at 0 K with no vibrations. rev-vdW-DF2 relaxed the structures, and r²SCAN+rVV10, optB88-vdW and BEEF-vdW are single points on those. These calculations missed our marks against measured monolayers, as their changes of work function are off by 69 to 87%, mostly too negative, and their energies are unchecked. A second, harder search of 55 random layers found a packing over 0.1 eV lower for 3 of them, by up to 0.3 eV (16%). It moved their changes of work function, which depend strongly on the packing, by about 0.14 eV (12%) on average, and by up to 1.6 eV."], "members": [{"member": "R = butyl", "rev-vdW-DF2": 1.78, "r²SCAN+rVV10": 2.06, "optB88-vdW": 1.84, "BEEF-vdW": 1.96}, {"member": "R = phenyl", "rev-vdW-DF2": 0.46, "r²SCAN+rVV10": 0.69, "optB88-vdW": 0.49, "BEEF-vdW": 0.62}, {"member": "R = octyl", "rev-vdW-DF2": 1.8, "r²SCAN+rVV10": 2.08, "optB88-vdW": 1.86, "BEEF-vdW": 1.97}, {"member": "R = dodecyl", "rev-vdW-DF2": 1.79, "r²SCAN+rVV10": 2.08, "optB88-vdW": 1.86, "BEEF-vdW": 1.97}, {"member": "R = octadecyl", "note": "One of the face's Ti has moved by 0.8 Å under the layer, and the values include that change of the face.", "rev-vdW-DF2": 0.6, "r²SCAN+rVV10": 0.84, "optB88-vdW": 0.65, "BEEF-vdW": 0.77}], "agreement": {"margin": 0.3, "all methods": {"on_each_member's_sign": {"agree": 5, "disagree": 0}, "on_each_pair's_order": {"agree": 6, "disagree": 0, "too_close_to_tell": 4}}, "r²SCAN+rVV10 against rev-vdW-DF2": {"on_each_member's_sign": {"agree": 5, "disagree": 0}, "on_each_pair's_order": {"agree": 6, "disagree": 0, "too_close_to_tell": 4}, "mean_difference": 0.264, "mean_absolute_difference_as_percent_of_the_mean_size": 20.5, "mean_absolute_difference_in_changes_between_members_as_percent_of_their_mean_size": 4.1}, "optB88-vdW against rev-vdW-DF2": {"on_each_member's_sign": {"agree": 5, "disagree": 0}, "on_each_pair's_order": {"agree": 6, "disagree": 0, "too_close_to_tell": 4}, "mean_difference": 0.054, "mean_absolute_difference_as_percent_of_the_mean_size": 4.2, "mean_absolute_difference_in_changes_between_members_as_percent_of_their_mean_size": 2.3}, "BEEF-vdW against rev-vdW-DF2": {"on_each_member's_sign": {"agree": 5, "disagree": 0}, "on_each_pair's_order": {"agree": 6, "disagree": 0, "too_close_to_tell": 4}, "mean_difference": 0.172, "mean_absolute_difference_as_percent_of_the_mean_size": 13.4, "mean_absolute_difference_in_changes_between_members_as_percent_of_their_mean_size": 1.3}}}]}